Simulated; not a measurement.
{"material": "amorphous Si₁₈Ge₁₄Se₆₈", "family": "chalcogenide glasses", "design": {"Ge": 14, "As": 0, "Sb": 0, "Si": 18, "Ga": 0, "chalcogens": {"Se": 100}}, "nominal_atomic_percent": {"Si": 18, "Ge": 14, "Se": 68.0}, "method": "One small cell of this glass, which a learned potential quenched from the melt. r²SCAN-D3 in the DFT code relaxed the atoms without spin, in a cell whose volume the potential had set, and HSE06 was run on the result. A gap lies between a cell's highest filled and lowest empty levels at Γ. The gap without tail states leaves about four orbitals per hundred atoms out of each band. The formation energy is from the elements' crystals, with no correction. The quench is many orders of magnitude faster than any real melt's, and the glass has no hydrogen or pores, so a deposited film may be denser or lighter. This composition may crystallise or unmix when it is really melted. In tests r²SCAN-D3 lowered the potential's resting cells by 20 to 75 meV/atom, so the potential's structures are approximate.", "check_against_measurements": "None of these values has been checked against measurements.", "atoms_in_the_cell": {"Ge": 11, "Se": 53, "Si": 14}, "shows_crystalline_order": false, "formation_energy_ev_per_atom": -0.311, "r2scan_gap_ev": 1.552, "r2scan_gap_without_tail_states_ev": 2.185, "hse06_gap_ev": 2.051, "hse06_gap_without_tail_states_ev": 2.829, "relaxation": {"converged": true, "steps": 12, "energy_change_ev": -1.893, "largest_force_left_ev_per_angstrom": 0.041}, "structure_from_the_learned_potential": {"cubic_cell_side_angstrom": 13.813, "positions_angstrom": {"Ge": [[2.45, 0.068, 0.212], [5.104, 11.449, 1.167], [3.223, 13.705, 8.481], [4.362, 5.627, 0.835], [11.518, 12.443, 1.618], [12.833, 2.36, 11.805], [9.659, 3.406, 12.185], [6.313, 11.391, 4.443], [0.33, 5.555, 6.039], [13.152, 10.174, 2.759], [4.335, 3.611, 8.942]], "Se": [[2.037, 5.245, 0.83], [2.972, 4.83, 10.48], [4.972, 9.972, 13.103], [0.341, 8.201, 1.922], [0.855, 9.669, 8.98], [10.82, 10.337, 2.396], [13.117, 10.159, 12.406], [1.607, 13.185, 10.179], [3.315, 10.821, 2.608], [2.256, 0.485, 6.386], [5.025, 3.431, 1.342], [2.104, 6.713, 4.953], [8.534, 6.685, 4.599], [2.614, 2.083, 12.572], [10.243, 3.679, 3.98], [8.069, 10.71, 8.968], [9.76, 4.872, 7.653], [6.296, 4.976, 9.256], [7.622, 2.215, 12.538], [7.929, 1.446, 0.927], [7.696, 12.777, 5.766], [0.105, 10.014, 4.981], [0.141, 3.287, 5.395], [10.93, 6.643, 1.54], [9.48, 5.77, 11.83], [4.321, 10.663, 9.958], [10.796, 0.45, 2.915], [8.183, 1.834, 9.204], [10.727, 13.123, 13.305], [4.254, 11.656, 7.8], [8.174, 8.566, 0.025], [11.216, 3.027, 0.213], [10.327, 10.061, 6.329], [7.891, 4.973, 1.332], [4.947, 1.335, 9.325], [0.615, 2.358, 8.947], [1.689, 10.251, 12.512], [7.197, 11.214, 2.266], [13.324, 4.751, 11.523], [11.675, 11.954, 9.374], [3.441, 4.005, 6.776], [5.102, 7.415, 2.187], [5.332, 6.337, 12.615], [10.747, 2.409, 10.368], [4.93, 13.687, 0.497], [7.04, 3.4, 5.943], [4.043, 12.087, 4.462], [11.158, 8.493, 9.677], [0.134, 6.17, 8.331], [6.642, 9.385, 5.658], [12.352, 6.659, 4.954], [0.029, 12.209, 1.82], [1.929, 1.563, 2.17]], "Si": [[10.168, 1.065, 0.83], [2.834, 3.088, 0.782], [7.811, 3.719, 8.082], [9.461, 5.521, 2.875], [1.656, 2.597, 6.919], [0.305, 7.885, 4.196], [10.292, 10.31, 8.599], [5.924, 8.075, 0.154], [8.173, 10.734, 6.674], [12.739, 10.08, 10.139], [8.899, 4.646, 5.563], [2.094, 10.971, 10.376], [9.108, 6.483, 0.158], [0.841, 4.493, 9.71]]}}, "structure_relaxed_by_dft": {"cubic_cell_side_angstrom": 13.813, "positions_angstrom": {"Ge": [[2.153, 13.77, 0.019], [5.022, 11.62, 1.045], [3.154, 13.572, 8.617], [4.151, 5.596, 0.857], [11.653, 12.399, 1.703], [13.509, 2.102, 12.164], [9.777, 3.405, 12.148], [6.424, 11.782, 4.286], [0.258, 5.393, 6.12], [13.27, 10.152, 2.955], [4.243, 3.566, 8.966]], "Se": [[1.806, 5.254, 0.832], [2.886, 4.963, 10.344], [4.934, 9.951, 13.138], [0.51, 8.193, 2.163], [1.026, 9.532, 9.075], [10.936, 10.287, 2.465], [13.286, 10.493, 12.326], [1.718, 13.02, 10.443], [3.462, 10.99, 2.743], [2.031, 0.2, 6.555], [4.718, 3.374, 1.395], [2.116, 6.656, 5.328], [8.196, 6.575, 4.449], [2.328, 2.173, 12.549], [10.145, 3.705, 4.005], [8.278, 11.236, 8.855], [9.511, 5.096, 7.609], [6.253, 4.771, 9.313], [7.935, 1.875, 12.375], [8.015, 1.395, 0.866], [7.842, 13.162, 5.575], [0.159, 9.973, 5.211], [0.184, 3.147, 5.364], [10.8, 6.603, 1.563], [9.51, 5.759, 11.832], [4.499, 10.609, 10.012], [10.881, 0.466, 2.925], [8.718, 1.78, 9.162], [10.896, 13.042, 13.359], [4.245, 11.598, 7.886], [8.064, 8.511, 13.805], [11.313, 2.945, 0.153], [10.392, 10.382, 6.22], [7.823, 4.821, 1.166], [4.789, 1.313, 9.463], [0.627, 2.254, 8.997], [1.821, 10.03, 12.627], [7.172, 11.444, 2.064], [13.234, 4.47, 11.557], [11.995, 12.134, 9.244], [3.427, 3.753, 6.749], [4.949, 7.395, 2.193], [5.175, 6.324, 12.638], [10.697, 2.785, 10.031], [4.677, 13.682, 0.041], [7.061, 3.134, 6.0], [4.231, 12.667, 4.191], [11.196, 8.762, 9.587], [13.49, 5.865, 8.36], [6.677, 9.814, 5.597], [12.394, 6.561, 4.958], [0.172, 12.15, 1.967], [1.525, 1.467, 2.072]], "Si": [[10.229, 0.991, 0.826], [2.499, 3.055, 0.871], [7.828, 3.631, 8.09], [9.291, 5.436, 2.802], [1.624, 2.387, 6.94], [0.406, 7.842, 4.423], [10.454, 10.63, 8.486], [5.836, 8.024, 0.174], [8.268, 11.139, 6.57], [12.908, 10.2, 10.08], [8.713, 4.645, 5.527], [2.278, 10.789, 10.516], [9.011, 6.437, 0.126], [0.762, 4.402, 9.721]]}}, "run_times": ["a learned potential's quench at 0.5 K/ps in LAMMPS, 4 melts to a run, 4 runs (400 atoms): 4,492 to 4,730 s each on 4 vCPUs (AMD EPYC, Intel Xeon).", "a learned potential's quench of 6 small cells in LAMMPS (79 atoms): 195 s on 4 vCPUs (AMD EPYC).", "r²SCAN-D3 relaxation, 6 runs (78 to 81 atoms): 136 to 505 s each on 16 vCPUs (AMD EPYC, Intel Xeon).", "r²SCAN-D3 single point, 6 runs (78 to 81 atoms): 13 to 20 s each on 16 vCPUs (Intel Xeon).", "HSE06 single point, 6 runs (78 to 81 atoms): 40 to 108 s each on 16 vCPUs (Intel Xeon)."]}